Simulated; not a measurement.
{"material": "amorphous La₆₁Si₃₉ oxynitride with 27% N", "family": "silicate, aluminate and oxynitride glasses", "design": {"Al": 0, "Mg": 0, "Sr": 0, "La": 61, "Y": 0, "Sc": 0, "Ta": 0, "Ti": 0, "nitrogen": 27}, "nominal_atomic_percent": {"La": 24.46, "Si": 15.64, "O": 43.72, "N": 16.17}, "method": "One small cell of this glass, which a learned potential quenched from the melt. r²SCAN in the DFT code relaxed the atoms without spin, in a cell whose volume the potential had set, and HSE06 was run on the result. A gap lies between a cell's highest filled and lowest empty levels at Γ, so tail and defect states count. The formation energy is from the elements' crystals and O₂ and N₂ molecules, with no correction. The quench is many orders of magnitude faster than any real melt's, and the glass has no hydrogen or pores, so a deposited film may be denser or lighter. This composition may crystallise, unmix or lose nitrogen when it is really melted.", "check_against_measurements": "None of these values has been checked against measurements.", "atoms_in_the_cell": {"La": 19, "N": 13, "O": 35, "Si": 13}, "shows_crystalline_order": false, "formation_energy_ev_per_atom": -2.836, "r2scan_gap_ev": 3.004, "hse06_gap_ev": 3.895, "relaxation": {"converged": true, "steps": 16, "energy_change_ev": -0.281, "largest_force_left_ev_per_angstrom": 0.049}, "structure_from_the_learned_potential": {"cubic_cell_side_angstrom": 10.659, "positions_angstrom": {"La": [[5.367, 0.312, 10.447], [5.094, 1.107, 6.539], [7.157, 7.406, 6.239], [9.273, 0.457, 9.932], [7.474, 10.444, 2.56], [3.91, 5.944, 3.996], [7.355, 3.733, 4.438], [2.028, 9.691, 1.288], [2.48, 3.006, 9.867], [7.424, 3.957, 8.363], [7.826, 7.662, 10.082], [3.931, 1.736, 2.805], [0.025, 1.891, 3.224], [1.503, 9.362, 4.831], [10.282, 6.098, 4.45], [4.461, 6.259, 10.386], [9.769, 4.825, 1.037], [0.89, 7.642, 9.162], [4.205, 8.347, 7.602]], "N": [[10.546, 0.419, 7.335], [2.543, 3.754, 3.69], [2.95, 4.313, 6.41], [6.199, 8.142, 3.824], [5.847, 3.509, 6.565], [0.686, 2.695, 5.597], [7.973, 10.076, 6.544], [6.222, 7.179, 8.534], [9.151, 0.382, 4.054], [8.546, 7.196, 2.489], [1.846, 0.332, 3.113], [6.297, 1.945, 1.746], [10.041, 3.067, 8.226]], "O": [[6.702, 1.165, 4.778], [8.954, 2.153, 0.979], [1.932, 6.641, 5.348], [0.919, 4.901, 9.65], [0.453, 5.459, 7.118], [9.201, 5.597, 8.955], [7.461, 4.238, 0.269], [4.494, 4.492, 8.682], [6.132, 7.148, 1.185], [4.36, 9.526, 5.342], [3.373, 1.851, 5.263], [4.903, 6.071, 6.217], [10.201, 8.458, 6.096], [0.369, 8.158, 3.074], [9.739, 9.689, 1.377], [2.006, 9.413, 7.479], [3.029, 8.073, 10.266], [7.38, 9.903, 0.089], [3.317, 4.705, 1.281], [9.355, 4.14, 3.279], [2.636, 6.572, 7.948], [3.306, 1.205, 0.537], [2.353, 1.411, 8.21], [4.94, 10.381, 8.344], [6.303, 5.554, 3.308], [4.891, 10.206, 2.662], [3.396, 8.157, 3.36], [0.961, 10.332, 9.731], [0.988, 5.576, 2.45], [9.413, 8.936, 8.578], [1.121, 3.224, 1.312], [10.311, 7.321, 0.528], [7.11, 1.972, 9.753], [8.714, 2.079, 6.148], [8.263, 5.563, 5.689]], "Si": [[9.868, 8.14, 1.921], [2.034, 5.736, 6.704], [1.405, 0.105, 8.187], [1.984, 4.33, 2.193], [4.614, 4.588, 7.008], [7.373, 2.635, 0.652], [4.742, 9.024, 3.799], [10.476, 4.674, 8.456], [10.289, 2.127, 6.802], [6.836, 7.006, 2.683], [8.168, 0.646, 5.383], [2.301, 3.097, 5.291], [9.521, 9.605, 7.048]]}}, "structure_relaxed_by_dft": {"cubic_cell_side_angstrom": 10.659, "positions_angstrom": {"La": [[5.327, 0.25, 10.406], [5.284, 1.034, 6.41], [7.151, 7.551, 6.082], [9.248, 0.396, 10.044], [7.503, 10.543, 2.553], [3.877, 5.932, 4.025], [7.375, 3.846, 4.45], [2.056, 9.579, 1.394], [2.495, 2.977, 9.888], [7.452, 3.881, 8.395], [7.745, 7.638, 10.08], [3.914, 1.748, 2.737], [0.007, 2.019, 3.216], [0.963, 9.771, 4.875], [10.343, 6.134, 4.472], [4.425, 6.274, 10.303], [9.807, 4.947, 1.025], [0.901, 7.678, 9.14], [4.149, 8.4, 7.56]], "N": [[10.457, 0.39, 7.383], [2.465, 3.691, 3.7], [2.994, 4.261, 6.415], [6.367, 8.198, 3.726], [5.92, 3.49, 6.525], [0.779, 2.51, 5.645], [7.833, 10.24, 6.599], [6.011, 7.287, 8.685], [9.398, 0.232, 4.21], [8.56, 7.095, 2.289], [1.757, 0.364, 3.069], [6.157, 1.934, 1.634], [10.041, 3.084, 8.24]], "O": [[6.912, 1.243, 4.611], [8.838, 1.989, 1.179], [1.969, 6.598, 5.402], [0.923, 4.935, 9.656], [0.469, 5.419, 7.106], [9.198, 5.591, 8.968], [7.578, 4.17, 0.279], [4.587, 4.427, 8.661], [6.082, 7.087, 1.144], [4.629, 9.428, 5.323], [3.477, 1.824, 5.244], [4.939, 6.045, 6.23], [9.851, 8.444, 6.158], [0.289, 8.196, 3.147], [9.688, 9.691, 1.416], [1.899, 9.411, 7.486], [3.027, 8.131, 10.169], [7.342, 9.875, 0.152], [3.349, 4.549, 1.285], [9.432, 4.224, 3.324], [2.674, 6.502, 7.992], [3.279, 1.162, 0.513], [2.2, 1.409, 8.275], [4.852, 10.479, 8.258], [6.286, 5.57, 3.283], [4.922, 10.218, 2.652], [3.555, 8.084, 3.246], [0.91, 10.249, 9.777], [1.12, 5.651, 2.429], [9.272, 8.953, 8.646], [1.06, 3.28, 1.298], [10.522, 7.408, 0.566], [7.186, 1.922, 9.745], [8.788, 2.149, 6.114], [8.286, 5.703, 5.633]], "Si": [[9.869, 8.143, 1.909], [2.072, 5.68, 6.743], [1.32, 0.075, 8.248], [1.997, 4.321, 2.188], [4.672, 4.54, 6.989], [7.346, 2.586, 0.667], [4.842, 8.992, 3.739], [10.485, 4.685, 8.472], [10.321, 2.115, 6.847], [6.853, 6.98, 2.601], [8.286, 0.695, 5.378], [2.358, 3.019, 5.315], [9.326, 9.649, 7.149]]}}, "run_times": ["a learned potential's quench at 7 K/ps in LAMMPS, 4 melts to a run, 4 runs (399 atoms): 2,393 to 2,686 s each on 4 vCPUs (Intel Xeon).", "a learned potential's quench of 6 small cells in LAMMPS (80 atoms): 328 s on 4 vCPUs (AMD EPYC).", "r²SCAN relaxation, 6 runs (80 to 82 atoms): 34 to 101 s each on 16 vCPUs (AMD EPYC).", "r²SCAN single point, 6 runs (80 to 82 atoms): 8 to 14 s each on 16 vCPUs (AMD EPYC, Intel Xeon).", "HSE06 single point, 6 runs (80 to 82 atoms): 15 to 30 s each on 16 vCPUs (AMD EPYC, Intel Xeon)."]}